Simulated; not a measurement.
{"material": "Pnma LaGaO₃(001) on Fd-3m Si(110)", "family": "junctions of semiconductors and insulators", "design": {"substrate": "Si", "film": "LaGaO3", "fit": 1}, "method": "One abrupt interface between two stoichiometric slabs in vacuum, at 0 K, with the film strained to the substrate. Indices are on the axes of each space group's standard setting. Each crystal was relaxed beforehand in r²SCAN+rVV10 in VASP. The learned potential PET-MAD ranked its faces and endings, and with D3 chose the arrangement, and but for magnetic metals and some other magnets set the film's thinning and inner displacements and each slab's far face, which DFT holds as they are. r²SCAN+rVV10 in our DFT code (PAW, 480 eV, dipole correction) relaxed up to 6 Å on each side of the interface, and the same atoms of each slab alone, for up to three pairs of endings. The values are those of the pair with the highest work of separation less the cost of its two cuts, which is the potential's less what the bare slabs gain in DFT. Band edges are those of the unstrained bulk crystals in HSE06, plus any spin–orbit shift from r²SCAN in VASP, lined up by the atoms' potentials in each slab's middle, and followed to the interface along any field there.", "check_against_measurements": {"summary": "The valence offsets were compared with published measurements on 103 pairs, whatever face was measured, and the conduction offsets on 40, many of them derived from measured gaps. They were 0.91 and 0.93 eV off (root mean square). Half of the valence offsets were within 0.38 eV, but 19 missed by over 1 eV, and the worst by 3.9 eV. Sorted afterwards, those with a face that is said to be made neutral by a partly filled plane, or with a warning of a field, did no better than predicting no change, and those with a gap of over 6 eV were about 1.2 eV off. The work and the dipole are unchecked. About a fifth of the library was added after this comparison: most of its magnets, ordered alloys and semimetals, every crystal of over 24 atoms, and those with Pr, Nd or a noble gas.", "properties": {"valence offset": {"bar": "missed, with a mean error in a change of 0.92 eV, against a bar of 0.35 and 1.76 for predicting no change", "least_change_taken_as_resolved": "0.95 eV"}, "conduction offset": {"bar": "missed, with a mean error in a change of 0.70 eV, against a bar of 0.35 and 1.42 for predicting no change", "least_change_taken_as_resolved": "0.95 eV"}}}, "known_limit": "Our DFT code often warns that a k-mesh, which is shifted off Γ, lacks the crystal's symmetry. For 107 bulk crystals with that warning, the HSE06 gaps were within 0.1 eV of VASP's. Its effect on the slabs is untested.", "warnings": ["Nothing tests how far the two crystals would react in time, or whether this interface could be grown. Other faces, endings or oxygen contents can give very different values."], "caution": "Some of these results are doubtful; see the notes after them.", "substrate": {"formula": "Si", "space_group": "Fd-3m", "lattice_lengths_A": [5.431, 5.431, 5.431], "face": "(110)", "cells_in_the_ending": 1, "outer_planes_before_relaxing": "Si₂, Si₂ at 1.9 Å", "hse06_gap_eV": 1.12, "r2scan_rvv10_gap_without_spin_orbit_coupling_eV": 0.72, "spin_orbit_coupling_included": false, "bare_ionisation_energy_eV": 5.53, "bare_electron_affinity_eV": 4.41}, "film": {"formula": "LaGaO3", "space_group": "Pnma", "lattice_lengths_A": [5.491, 7.771, 5.51], "face": "(001)", "cells_in_the_ending": 1, "outer_planes_before_relaxing": "O₂, O at 0.9 Å, La₂Ga₂ at 1.2 Å, O at 1.6 Å (the cut goes through a plane of O₄, and leaves it partly filled, with O₂)", "on_the_relaxed_bare_face": "each element's outermost atom lies at a depth of 0.0 Å for O, 0.9 Å for La and 1.0 Å for Ga", "note": "The lattice lengths are the unstrained crystal's, and the bare levels the strained film's.", "hse06_gap_eV": 5.5, "r2scan_rvv10_gap_without_spin_orbit_coupling_eV": 4.46, "spin_orbit_coupling_included": true, "bare_ionisation_energy_eV": 7.56, "bare_electron_affinity_eV": 2.05}, "fit": "1 cell of LaGaO₃(001) on 2 of Si(110), with [100] along [001], in 41.7 Å² and 122 atoms; the film is strained by −1.1% and −1.2% in the plane and +0.9% along its normal", "values": {"valence_offset_eV": -4.14, "conduction_offset_eV": 0.25, "work_of_separation_J_per_m2": 1.92, "shortest_distance_across_A": 1.75, "interface_dipole_eV": -2.11, "alignment": "straddling (type I), with the lower conduction edge in Si and the higher valence edge in Si"}, "standard_errors": {}, "definitions": {"valence_offset_eV": "The film's valence edge less the substrate's.", "conduction_offset_eV": "The film's conduction edge less the substrate's.", "work_of_separation_J_per_m2": "The energy to part the interface into two relaxed slabs, with the film still strained.", "shortest_distance_across_A": "The shortest distance between an atom of the substrate and one of the film.", "interface_dipole_eV": "How far joining raises the film's levels against the substrate's, from where a common vacuum level puts them."}, "search": ["the learned potential PET-MAD, with D3's dispersion, relaxed 32 placings of 2 pairs of endings, and has a work of separation of 2.12 J/m² for this one", "Si ends, before relaxing and in one cell of its face, in Si₂, Si₂ at 1.9 Å", "LaGaO₃ ends, before relaxing and in one cell of its face, in O₂, O at 0.9 Å, La₂Ga₂ at 1.2 Å, O at 1.6 Å (the cut goes through a plane of O₄, and leaves it partly filled, with O₂)", "the far face of Si, away from the interface, is capped with hydrogen, which the count of atoms includes"], "other_endings": ["in the same DFT with LaGaO₃ ending in O₂, O at 1.1 Å, La₂Ga₂ at 1.5 Å, O at 1.9 Å (the cut goes through a plane of O₄, and leaves it partly filled, with O₂), which ranks 0.06 J/m² behind: valence offset −3.38 eV, conduction offset +1.01 eV, dipole −1.23 eV and work of separation 1.85 J/m², with a bare ionisation energy of 7.67 eV for LaGaO₃ and O–Si nearest across (its joined cell's furthest atom, of O, moved 0.68 Å; less sure, for states deep in a bare slab's gap)"], "bonding": "shortest distance across 1.75 Å (O–Si, the film's atom first); contacts within 1.17 times their covalent radii and 0.7 Å of both atoms' shortest: O–Si 4.8 per nm² at 1.75–1.76 Å, La–Si 4.8 per nm² at 3.18–3.22 Å", "structure": {"cell_A": [[0.0, 5.431, 0.0], [-7.681, 0.0, 0.0], [0.0, 0.0, 56.0]], "symbols": "Si Si Si Si Si Si Si Si Si Si Si Si Si Si Si Si Si Si Si Si Si Si Si Si H H Si Si Si Si Si Si Si Si Si Si Si Si Si Si Si Si Si Si Si Si Si Si Si Si H H O O O La Ga Ga La O O O O O O La Ga Ga La O O O O O O La Ga Ga La O O O O O O La Ga Ga La O O O O O O La Ga Ga La O O O O O O La Ga Ga La O O O O O O La Ga Ga La O O O", "substrate_atoms": 52, "positions_from_the_learned_potential_A": [[-3.83, 1.35, 7.88], [-1.91, 0.02, 7.88], [-1.91, 4.08, 9.78], [-3.83, 2.72, 9.78], [-3.84, 1.36, 11.69], [-1.92, 0.0, 11.7], [-1.92, 4.07, 13.61], [-3.84, 2.72, 13.61], [-3.84, 1.36, 15.53], [-1.92, 0.0, 15.53], [-1.92, 4.07, 17.45], [-3.84, 2.72, 17.45], [-3.84, 1.36, 19.37], [-1.92, 0.0, 19.37], [-1.92, 4.07, 21.29], [-3.84, 2.72, 21.29], [-3.84, 1.36, 23.21], [-1.92, 0.0, 23.21], [-1.92, 4.07, 25.12], [-3.84, 2.71, 25.14], [-3.85, 1.34, 27.05], [-1.93, 5.42, 27.05], [-1.92, 4.2, 29.03], [-3.83, 2.79, 28.92], [-3.83, 2.22, 6.67], [-1.91, 4.58, 6.67], [-7.67, 1.35, 7.88], [-5.75, 0.02, 7.88], [-5.75, 4.08, 9.78], [-7.67, 2.72, 9.78], [-7.68, 1.36, 11.69], [-5.76, 0.0, 11.7], [-5.76, 4.07, 13.61], [0.0, 2.72, 13.61], [0.0, 1.36, 15.53], [-5.76, 0.0, 15.53], [-5.76, 4.07, 17.45], [0.0, 2.72, 17.45], [0.0, 1.36, 19.37], [-5.76, 0.0, 19.37], [-5.76, 4.07, 21.29], [-7.68, 2.72, 21.29], [-7.68, 1.36, 23.21], [-5.76, 0.0, 23.21], [-5.76, 4.07, 25.12], [-0.0, 2.71, 25.14], [-0.01, 1.34, 27.05], [-5.77, 5.41, 27.04], [-5.76, 4.19, 29.03], [-0.02, 2.79, 28.92], [-7.67, 2.22, 6.67], [-5.75, 4.58, 6.67], [-3.88, 4.99, 49.33], [-7.63, 4.98, 49.32], [-1.92, 2.93, 48.76], [-5.75, 0.51, 48.37], [-0.06, 3.39, 48.3], [-3.76, 3.39, 48.31], [-1.92, 0.48, 48.4], [-5.75, 3.07, 48.26], [-3.68, 1.78, 47.1], [-0.14, 1.77, 47.12], [-3.54, 4.41, 46.73], [-0.27, 4.4, 46.71], [-5.75, 0.37, 45.95], [-1.92, 3.09, 45.56], [-7.66, 0.5, 45.56], [-3.84, 0.49, 45.56], [-5.75, 3.25, 45.6], [-1.91, 0.59, 45.2], [-4.14, 1.93, 44.27], [-7.37, 1.96, 44.29], [-4.11, 4.64, 44.07], [-7.39, 4.69, 44.03], [-1.91, 3.23, 43.17], [-5.75, 0.57, 42.79], [-7.68, 3.2, 42.78], [-3.84, 3.2, 42.78], [-1.92, 0.39, 42.76], [-5.76, 3.15, 42.38], [-3.56, 1.75, 41.49], [-0.28, 1.7, 41.52], [-3.56, 4.46, 41.29], [-0.28, 4.42, 41.25], [-5.76, 0.44, 40.39], [-1.92, 3.11, 40.01], [-7.68, 0.48, 40.0], [-3.84, 0.48, 40.0], [-5.75, 3.29, 39.98], [-1.91, 0.51, 39.6], [-4.11, 1.93, 38.7], [-7.39, 1.97, 38.74], [-4.11, 4.64, 38.5], [-7.39, 4.69, 38.47], [-1.91, 3.23, 37.61], [-5.75, 0.57, 37.23], [-7.68, 3.2, 37.21], [-3.84, 3.2, 37.21], [-1.92, 0.39, 37.2], [-5.76, 3.15, 36.82], [-3.58, 1.72, 35.96], [-0.24, 1.7, 35.97], [-3.65, 4.44, 35.66], [-0.18, 4.42, 35.64], [-5.76, 0.46, 34.63], [-1.92, 3.12, 34.52], [-0.01, 0.51, 34.43], [-3.82, 0.51, 34.43], [-5.76, 3.29, 34.44], [-1.92, 0.46, 34.15], [-3.93, 2.09, 33.27], [-7.59, 2.09, 33.28], [-3.96, 4.94, 32.66], [-7.56, 4.95, 32.65], [-1.91, 3.27, 32.03], [-5.76, 0.73, 31.6], [-7.67, 3.29, 31.77], [-3.84, 3.29, 31.76], [-1.92, 0.66, 31.7], [-5.76, 3.18, 31.8], [-3.77, 1.9, 30.4], [-0.07, 1.9, 30.4]], "relaxed_positions_A": [[-3.83, 1.35, 7.88], [-1.91, 0.02, 7.88], [-1.91, 4.08, 9.78], [-3.83, 2.72, 9.78], [-3.84, 1.36, 11.69], [-1.92, 0.0, 11.7], [-1.92, 4.07, 13.61], [-3.84, 2.72, 13.61], [-3.84, 1.36, 15.53], [-1.92, 0.0, 15.53], [-1.92, 4.07, 17.45], [-3.84, 2.72, 17.45], [-3.84, 1.36, 19.37], [-1.92, 0.0, 19.37], [-1.92, 4.07, 21.29], [-3.84, 2.72, 21.29], [-3.84, 1.36, 23.21], [-1.92, 0.0, 23.21], [-1.92, 4.07, 25.13], [-3.84, 2.71, 25.14], [-3.84, 1.34, 27.06], [-1.92, 5.42, 27.05], [-1.92, 4.2, 29.05], [-3.81, 2.78, 28.91], [-3.83, 2.22, 6.67], [-1.91, 4.58, 6.67], [-7.67, 1.35, 7.88], [-5.75, 0.02, 7.88], [-5.75, 4.08, 9.78], [-7.67, 2.72, 9.78], [-7.68, 1.36, 11.69], [-5.76, 0.0, 11.7], [-5.76, 4.07, 13.61], [0.0, 2.72, 13.61], [0.0, 1.36, 15.53], [-5.76, 0.0, 15.53], [-5.76, 4.07, 17.45], [0.0, 2.72, 17.45], [0.0, 1.36, 19.37], [-5.76, 0.0, 19.37], [-5.76, 4.07, 21.29], [-7.68, 2.72, 21.29], [-7.68, 1.36, 23.21], [-5.76, 0.0, 23.21], [-5.76, 4.07, 25.13], [0.0, 2.71, 25.14], [0.0, 1.34, 27.06], [-5.76, 5.4, 27.05], [-5.76, 4.15, 29.04], [-0.03, 2.78, 28.91], [-7.67, 2.22, 6.67], [-5.75, 4.58, 6.67], [-3.88, 5.03, 49.32], [-7.63, 5.02, 49.31], [-1.92, 2.97, 48.75], [-5.75, 0.55, 48.36], [-0.06, 3.43, 48.29], [-3.76, 3.43, 48.3], [-1.92, 0.52, 48.39], [-5.75, 3.11, 48.25], [-3.68, 1.82, 47.08], [-0.14, 1.81, 47.1], [-3.54, 4.46, 46.71], [-0.27, 4.44, 46.69], [-5.75, 0.41, 45.94], [-1.92, 3.13, 45.54], [-7.66, 0.54, 45.55], [-3.84, 0.53, 45.55], [-5.75, 3.29, 45.59], [-1.91, 0.63, 45.19], [-4.13, 1.97, 44.26], [-7.37, 2.0, 44.28], [-4.11, 4.69, 44.05], [-7.39, 4.73, 44.02], [-1.91, 3.27, 43.15], [-5.75, 0.61, 42.78], [-7.67, 3.24, 42.76], [-3.83, 3.24, 42.76], [-1.92, 0.43, 42.75], [-5.76, 3.2, 42.37], [-3.56, 1.79, 41.47], [-0.28, 1.75, 41.51], [-3.56, 4.5, 41.27], [-0.28, 4.46, 41.24], [-5.76, 0.48, 40.37], [-1.92, 3.15, 40.0], [-7.68, 0.52, 39.98], [-3.83, 0.52, 39.98], [-5.75, 3.33, 39.96], [-1.91, 0.55, 39.59], [-4.11, 1.97, 38.69], [-7.39, 2.01, 38.72], [-4.11, 4.69, 38.49], [-7.39, 4.73, 38.46], [-1.91, 3.27, 37.59], [-5.75, 0.61, 37.22], [-7.67, 3.24, 37.2], [-3.83, 3.24, 37.2], [-1.92, 0.43, 37.18], [-5.76, 3.2, 36.81], [-3.57, 1.74, 35.98], [-0.26, 1.73, 36.0], [-3.63, 4.48, 35.67], [-0.19, 4.46, 35.65], [-5.75, 0.51, 34.7], [-1.92, 3.17, 34.49], [-0.01, 0.56, 34.42], [-3.82, 0.57, 34.42], [-5.75, 3.36, 34.39], [-1.91, 0.49, 34.13], [-3.92, 2.15, 33.31], [-7.59, 2.15, 33.32], [-4.0, 4.97, 32.69], [-7.51, 4.97, 32.68], [-1.91, 3.35, 32.04], [-5.75, 0.73, 31.5], [-7.67, 3.3, 31.77], [-3.84, 3.3, 31.76], [-1.92, 0.65, 31.67], [-5.76, 3.17, 31.79], [-3.74, 1.89, 30.42], [-0.09, 1.89, 30.43]], "largest_force_eV_per_A": 0.034}, "notes_on_the_results": {"warnings": ["Alone, the slab of Si has states deep in its gap, as a face that isn't fully reconstructed does. Its bare levels, the dipole and the work may therefore be far from a real surface's, and so may the line-up where the crystals hardly bond.", "LaGaO₃'s bare levels, and so the dipole, are those of its partly filled plane, and may be far from a real surface's. So may the line-up, where the crystals hardly bond."]}, "run_times": ["structure search with the learned potential PET-MAD and D3 (122 atoms): 392 s on 16 vCPUs (AMD EPYC).", "r²SCAN+rVV10 potentials and edges of a bulk crystal in our DFT code, 2 runs (2 to 20 atoms): 5 to 6 s each on 16 vCPUs (AMD EPYC, Intel Xeon).", "HSE06 band edges of a bulk crystal in our DFT code (2 atoms): 6 s on 16 vCPUs (Intel Xeon).", "HSE06 band edges of a bulk crystal in our DFT code (20 atoms): 12 s on 60 vCPUs (AMD EPYC).", "r²SCAN+rVV10 relaxation of a slab in our DFT code, 5 runs (52 to 122 atoms): 41 to 418 s each on 16 vCPUs (AMD EPYC).", "r²SCAN+rVV10 single point of a slab in our DFT code, 5 runs (52 to 122 atoms): 15 to 148 s each on 16 vCPUs (AMD EPYC)."]}